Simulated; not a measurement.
{"series": "Paramagnetic pairs with a vacancy of O in α-Al₂O₃, at the charge -1", "what_changes": "its partner (a small v is a vacancy)", "about": "These values are gathered from the members' own records, and the series may have further members that aren't given here. A pair of members is compared in the methods that have both. The methods disagree on it if two put it in opposite orders, each by more than any stated margin, and it's otherwise too close to tell if one is within that margin. Signs are counted likewise. A percentage is null where the mean size is within the margin. Agreement between methods doesn't show that they're right.", "quantities": [{"quantity": "the principal hyperfine coupling of ²⁷Al, for the shell and along the axis where it's largest in HSE06, in MHz", "methods_and_checks": ["These are calculated by DFT in VASP, in HSE06, a dielectric-dependent PBE0, r²SCAN and PBEsol, all at HSE06's static structure, with no spin–orbit coupling. Even in the hybrids, a small isotropic part can be off by tens of per cent or more for that reason, as each record's tests on radicals show. Each cell has one k-point. For the same spin density a coupling goes as 1/S. Against measured couplings, HSE06's median error in size was 7% for nuclei other than transition-metal guests' own, which passed our check, and 39% for those, which missed it: d³ and d⁵ ions were too small, and the d⁷ and d⁸ ions of Co, Ni and Cu too large."], "members": [{"member": "C_O, S = 1/2", "HSE06": 370.0, "DD-PBE0": 369.0, "r²SCAN": 382.0, "PBEsol": 366.0}, {"member": "Ga_Al, S = 1/2", "HSE06": 657.0, "DD-PBE0": 655.0, "r²SCAN": 678.0, "PBEsol": 655.0}, {"member": "Hf_Al, S = 1", "note": "another state is close", "HSE06": 168.0, "DD-PBE0": 167.0, "r²SCAN": 168.0, "PBEsol": 174.0}, {"member": "La_Al, S = 1/2", "HSE06": 699.0, "DD-PBE0": 700.0, "r²SCAN": 704.0, "PBEsol": 687.0}, {"member": "Y_Al, S = 1/2", "HSE06": 513.0, "DD-PBE0": 516.0, "r²SCAN": 523.0, "PBEsol": 492.0}, {"member": "v_O, S = 1/2", "HSE06": 476.0, "DD-PBE0": 479.0, "r²SCAN": 483.0, "PBEsol": 444.0}], "agreement": {"margin": 1.0, "all methods": {"on_each_member's_sign": {"agree": 6, "disagree": 0}, "on_each_pair's_order": {"agree": 15, "disagree": 0}}, "DD-PBE0 against HSE06": {"on_each_member's_sign": {"agree": 6, "disagree": 0}, "on_each_pair's_order": {"agree": 15, "disagree": 0}, "mean_difference": 0.5, "mean_absolute_difference_as_percent_of_the_mean_size": 0.4, "mean_absolute_difference_in_changes_between_members_as_percent_of_their_mean_size": 1.1}, "r²SCAN against HSE06": {"on_each_member's_sign": {"agree": 6, "disagree": 0}, "on_each_pair's_order": {"agree": 15, "disagree": 0}, "mean_difference": 9.17, "mean_absolute_difference_as_percent_of_the_mean_size": 1.9, "mean_absolute_difference_in_changes_between_members_as_percent_of_their_mean_size": 3.6}, "PBEsol against HSE06": {"on_each_member's_sign": {"agree": 6, "disagree": 0}, "on_each_pair's_order": {"agree": 15, "disagree": 0}, "mean_difference": -10.8, "mean_absolute_difference_as_percent_of_the_mean_size": 2.7, "mean_absolute_difference_in_changes_between_members_as_percent_of_their_mean_size": 7.2}}}, {"quantity": "the principal hyperfine coupling of ¹⁷O, for the shell and along the axis where it's largest in HSE06, in MHz", "methods_and_checks": ["These are calculated by DFT in VASP, in HSE06, a dielectric-dependent PBE0, r²SCAN and PBEsol, all at HSE06's static structure, with no spin–orbit coupling. Even in the hybrids, a small isotropic part can be off by tens of per cent or more for that reason, as each record's tests on radicals show. Each cell has one k-point. For the same spin density a coupling goes as 1/S. Against measured couplings, HSE06's median error in size was 7% for nuclei other than transition-metal guests' own, which passed our check, and 39% for those, which missed it: d³ and d⁵ ions were too small, and the d⁷ and d⁸ ions of Co, Ni and Cu too large."], "members": [{"member": "C_O, S = 1/2", "HSE06": -34.2, "DD-PBE0": -34.3, "r²SCAN": -36.5, "PBEsol": -33.7}, {"member": "Ga_Al, S = 1/2", "HSE06": -122.0, "DD-PBE0": -124.0, "r²SCAN": -127.0, "PBEsol": -116.0}, {"member": "Hf_Al, S = 1", "note": "another state is close", "HSE06": -46.2, "DD-PBE0": -46.4, "r²SCAN": -48.2, "PBEsol": -46.2}, {"member": "La_Al, S = 1/2", "HSE06": -55.1, "DD-PBE0": -55.1, "r²SCAN": -55.9, "PBEsol": -56.5}, {"member": "Y_Al, S = 1/2", "HSE06": -66.4, "DD-PBE0": -67.6, "r²SCAN": -68.0, "PBEsol": -64.2}, {"member": "v_O, S = 1/2", "HSE06": -49.1, "DD-PBE0": -48.5, "r²SCAN": -51.4, "PBEsol": -51.5}], "agreement": {"margin": 1.0, "all methods": {"on_each_member's_sign": {"agree": 6, "disagree": 0}, "on_each_pair's_order": {"agree": 15, "disagree": 0}}, "DD-PBE0 against HSE06": {"on_each_member's_sign": {"agree": 6, "disagree": 0}, "on_each_pair's_order": {"agree": 15, "disagree": 0}, "mean_difference": -0.483, "mean_absolute_difference_as_percent_of_the_mean_size": 1.1, "mean_absolute_difference_in_changes_between_members_as_percent_of_their_mean_size": 3.3}, "r²SCAN against HSE06": {"on_each_member's_sign": {"agree": 6, "disagree": 0}, "on_each_pair's_order": {"agree": 15, "disagree": 0}, "mean_difference": -2.33, "mean_absolute_difference_as_percent_of_the_mean_size": 3.8, "mean_absolute_difference_in_changes_between_members_as_percent_of_their_mean_size": 4.6}, "PBEsol against HSE06": {"on_each_member's_sign": {"agree": 6, "disagree": 0}, "on_each_pair's_order": {"agree": 15, "disagree": 0}, "mean_difference": 0.817, "mean_absolute_difference_as_percent_of_the_mean_size": 3.4, "mean_absolute_difference_in_changes_between_members_as_percent_of_their_mean_size": 10.5}}}]}